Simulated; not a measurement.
{"formula": "KCe2N3", "space_group": "P6_3/mmc", "property": "effective masses", "method": {"name": "r²SCAN without spin–orbit coupling or phonons, as the bare bands' conductivity masses, averaged over each edge's carriers at 300 K", "program": "The DFT code and BoltzTraP2 26.3.1"}, "notes": ["A carrier's mass is the harmonic mean over directions.", "The distance to the next band is the least at one k-point, among the states within 0.1 eV of the edge.", "Values are capped at 50 mₑ. A heavier mass is only rough, and the interpolation's noise can make it far too light.", "The remaining notes are on the crystal's structure and ground state.", "The gap in r²SCAN is typically 20 to 30% too narrow, by our tests."], "caution": "Some of these results are doubtful; see the notes after them.", "structure": {"cell": {"a": 3.626, "c": 18.522}, "sites": [["K", "2b", 0, 0, 0.25], ["Ce", "4f", "1/3", "2/3", 0.0816], ["N", "2a", 0, 0, 0], ["N", "4f", "1/3", "2/3", 0.6329]], "relaxed_in": "r²SCAN", "starting_structure": "a guess, made by putting other elements into another crystal's structure, and relaxing or resizing it with learned potentials"}, "values": {"electron_mass_mₑ": 12, "electron_masses_by_direction_mₑ": {"in the ab plane": 11, "along c": 12}, "electron_density_of_states_mass_mₑ": 28, "effective_density_of_conduction_states_at_300_K_per_cm3": 3.7e+21, "conduction_bottom_at": "M", "distance_to_the_next_conduction_band_eV": 0.0, "hole_mass_mₑ": 1.3, "hole_masses_by_direction_mₑ": {"in the ab plane": 0.89, "along c": "over 50"}, "hole_density_of_states_mass_mₑ": 5.2, "effective_density_of_valence_states_at_300_K_per_cm3": 3e+20, "valence_top_at": "M", "distance_to_the_next_valence_band_eV": 0.0}, "ground_state": {"method": "r²SCAN", "program": "dft", "energy_above_hull_meV_per_atom": 0, "magnetic_order": "none"}, "notes_on_the_results": {"notes": ["Holes, whose edge lies at M: 0.89 mₑ in the ab plane and 310 along c, with a harmonic mean of 1.34. Their density-of-states mass, with all bands and valleys, is 5.23 mₑ. At the edge's own wavevector, the next band lies 0.01 eV lower. Among the states within 0.1 eV of the edge, that vertical distance falls to zero.", "The gap of these bands, 1.39 eV, is well under HSE06's with spin–orbit coupling, 2.33, so their edges may be other states than the real ones, or have other shapes.", "The conduction band may be cerium's 4f, which r²SCAN misplaces.", "The interpolation failed our checks on a uniform k-mesh of 432 points, so these masses are from one of 1,024, with any finer points near the band edges."], "on_the_method": {"known_error": "We have no test on bands as narrow as its electrons', whose masses depend strongly on the functional, and whose real carriers often hop as small polarons."}}, "run_times": {"this_property": ["r²SCAN single point with band energies, 2 runs (12 atoms, 98 k-points): 13 s (bands at 38 k-points) and 33 s (bands at 55 k-points) on 4 vCPUs.", "r²SCAN single point with band energies, 8 runs (12 atoms, 98 k-points): from 5 s (bands at 90 k-points) to 15 s (bands at 320 k-points) on 16 vCPUs (AMD EPYC), summing to 90 s.", "BoltzTraP2, band interpolation and Boltzmann transport, 2 runs (12 atoms, 23 bands): 13 s (159 irreducible k-points) and 29 s (689 irreducible k-points) on 4 vCPUs (Intel Xeon).", "Together these used 30 vCPU-minutes."]}}